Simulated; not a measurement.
{"material": "Fm-3m Li₂S(110) on Pnma GdScO₃(001)", "family": "junctions of semiconductors and insulators", "design": {"substrate": "GdScO3", "film": "Li2S", "fit": 1}, "method": "One abrupt interface between two stoichiometric slabs in vacuum, at 0 K, with the film strained to the substrate. Indices are on the axes of each space group's standard setting. Each crystal was relaxed beforehand in r²SCAN+rVV10 in VASP. The learned potential PET-MAD ranked its faces and endings, and with D3 chose the arrangement, and but for magnetic metals and some other magnets set the film's thinning and inner displacements and each slab's far face, which DFT holds as they are. r²SCAN+rVV10 in our DFT code (PAW, 480 eV, dipole correction) relaxed up to 6 Å on each side of the interface, and the same atoms of each slab alone, for up to three pairs of endings. The values are those of the pair with the highest work of separation less the cost of its two cuts, which is the potential's less what the bare slabs gain in DFT. That pair's bare substrate is then looked up in a table, made once beforehand, of the slabs that this library's calculations relaxed for the same cut of that face. The lowest in the same cell and on the same k-mesh is taken, unless one on another mesh, or in a smaller cell that tiles this one, is clearly lower. Any with more paired anions is passed over. The table's slab is run as it stands, in this cell and on this k-mesh, and here it's 0.08 J/m² lower than the search's own. So the work of separation, the substrate's bare levels and the dipole are that slab's. The bare film is the search's own, and may not be its lowest. The field that carries the joined cell's band edges to the interface is still fitted with the search's own slab. Band edges are those of the unstrained bulk crystals in HSE06, plus any spin–orbit shift, lined up by the atoms' potentials in each slab's middle, and followed to the interface along any field there. The spin–orbit shifts of GdScO₃ are from r²SCAN in VASP.", "check_against_measurements": {"summary": "The valence offsets were compared with published measurements on 103 pairs, whatever face was measured, and the conduction offsets on 40, many of them derived from measured gaps. They were 0.91 and 0.93 eV off (root mean square). Half of the valence offsets were within 0.38 eV, but 19 missed by over 1 eV, and the worst by 3.9 eV. Sorted afterwards, those with a face that is said to be made neutral by a partly filled plane, or with a warning of a field, did no better than predicting no change, and those with a gap of over 6 eV were about 1.2 eV off. The work and the dipole are unchecked. About a fifth of the library was added after this comparison: most of its magnets, ordered alloys and semimetals, every crystal of over 24 atoms, and those with Pr, Nd or a noble gas.", "properties": {"valence offset": {"bar": "missed, with a mean error in a change of 0.92 eV, against a bar of 0.35 and 1.76 for predicting no change", "least_change_taken_as_resolved": "0.95 eV"}, "conduction offset": {"bar": "missed, with a mean error in a change of 0.70 eV, against a bar of 0.35 and 1.42 for predicting no change", "least_change_taken_as_resolved": "0.95 eV"}}}, "known_limit": "Where our DFT code holds a lanthanide's 4f shell in the core, it uses pslibrary's PAW files with an added f projector. That projector was set by agreement with VASP, so a repeat in VASP isn't wholly independent. Our DFT code often warns that a k-mesh, which is shifted off Γ, lacks the crystal's symmetry. For 107 bulk crystals with that warning, the HSE06 gaps were within 0.1 eV of VASP's. Its effect on the slabs is untested.", "warnings": ["The 4f electrons of Gd are held in the core, as for a trivalent atom, by pslibrary's PAW files with an added f projector that was set by agreement with VASP.", "Nothing tests how far the two crystals would react in time, or whether this interface could be grown. Other faces, endings or oxygen contents can give very different values."], "caution": "Some of these results are doubtful; see the notes after them.", "substrate": {"formula": "GdScO3", "space_group": "Pnma", "lattice_lengths_A": [5.74, 7.91, 5.451], "face": "(001)", "cells_in_the_ending": 1, "outer_planes_before_relaxing": "O₂, O at 0.4 Å, Gd₂Sc₂ at 1.0 Å, O at 1.7 Å", "on_the_relaxed_bare_face": "each element's outermost atom lies at a depth of 0.0 Å for O, 0.5 Å for Gd and 0.8 Å for Sc", "hse06_gap_eV": 6.28, "r2scan_rvv10_gap_without_spin_orbit_coupling_eV": 5.03, "spin_orbit_coupling_included": true, "bare_ionisation_energy_eV": 6.42, "bare_electron_affinity_eV": 0.15}, "film": {"formula": "Li2S", "space_group": "Fm-3m", "lattice_lengths_A": [5.66, 5.66, 5.66], "face": "(110)", "cells_in_the_ending": 1, "outer_planes_before_relaxing": "Li₂S, Li₂S at 2.0 Å", "on_the_relaxed_bare_face": "each element's outermost atom lies at a depth of 0.0 Å for S and 0.1 Å for Li", "note": "The lattice lengths are the unstrained crystal's, and the bare levels the strained film's.", "hse06_gap_eV": 4.32, "r2scan_rvv10_gap_without_spin_orbit_coupling_eV": 3.8, "spin_orbit_coupling_included": false, "bare_ionisation_energy_eV": 6.07, "bare_electron_affinity_eV": 1.74}, "fit": "2 cells of Li₂S(110) on 1 of GdScO₃(001), with [001] along [100], in 45.4 Å² and 124 atoms; the film is strained by +1.4% and −1.2% in the plane and +0.0% along its normal", "values": {"valence_offset_eV": 1.21, "conduction_offset_eV": -0.74, "work_of_separation_J_per_m2": 1.32, "shortest_distance_across_A": 1.92, "interface_dipole_eV": 0.86, "alignment": "straddling (type I), with the lower conduction edge in Li₂S and the higher valence edge in Li₂S"}, "standard_errors": {}, "definitions": {"valence_offset_eV": "The film's valence edge less the substrate's.", "conduction_offset_eV": "The film's conduction edge less the substrate's.", "work_of_separation_J_per_m2": "The energy to part the interface into two relaxed slabs, with the film still strained.", "shortest_distance_across_A": "The shortest distance between an atom of the substrate and one of the film.", "interface_dipole_eV": "How far joining raises the film's levels against the substrate's, from where a common vacuum level puts them."}, "search": ["the learned potential PET-MAD, with D3's dispersion, relaxed 32 placings, and has a work of separation of 1.57 J/m² for this one, against its own bare slabs", "GdScO₃ ends, before relaxing and in one cell of its face, in O₂, O at 0.4 Å, Gd₂Sc₂ at 1.0 Å, O at 1.7 Å", "Li₂S ends, before relaxing and in one cell of its face, in Li₂S, Li₂S at 2.0 Å", "the potential has no spin, and was given Y in place of Gd"], "other_endings": [], "bonding": "shortest distance across 1.92 Å (Li–O, the film's atom first); contacts within 1.17 times their covalent radii and 0.7 Å of both atoms' shortest: Li–O 11.0 per nm² at 1.92–2.07 Å, S–Gd 4.4 per nm² at 2.72–2.78 Å", "structure": {"cell_A": [[5.74, 0.0, 0.0], [0.0, 7.91, 0.0], [0.0, 0.0, 50.4]], "symbols": "O O O Gd Sc Sc Gd O O O O O O Gd Sc Sc Gd O O O O O O Gd Sc Sc Gd O O O O O O Gd Sc Sc Gd O O O O O O Gd Sc Sc Gd O O O O O O Gd Sc Sc Gd O O O O O O Gd Sc Sc Gd O O O Li Li S Li Li S Li Li S Li Li S Li Li S Li Li S Li Li S Li Li S Li Li S Li Li S Li Li S Li Li S Li Li S Li Li S Li Li S Li Li S Li Li S Li Li S", "substrate_atoms": 70, "positions_from_the_learned_potential_A": [[2.09, 3.77, 7.5], [2.09, 0.19, 7.5], [0.33, 5.93, 7.76], [3.09, 1.98, 8.23], [0.23, 7.87, 8.28], [0.22, 4.0, 8.27], [2.61, 5.93, 8.28], [5.37, 1.98, 8.55], [4.08, 4.5, 9.34], [4.08, 7.36, 9.34], [1.09, 4.39, 10.03], [1.09, 7.46, 10.03], [2.53, 1.98, 10.3], [5.37, 5.93, 10.81], [2.91, 7.89, 10.97], [2.91, 3.97, 10.97], [0.37, 1.98, 11.08], [3.21, 5.93, 11.68], [4.62, 3.38, 12.01], [4.62, 0.58, 12.01], [1.76, 3.44, 12.63], [1.76, 0.51, 12.63], [0.3, 5.93, 12.99], [3.23, 1.98, 13.57], [0.0, 0.0, 13.67], [0.0, 3.95, 13.67], [2.51, 5.93, 13.77], [5.44, 1.98, 14.35], [3.98, 4.47, 14.71], [3.98, 7.4, 14.71], [1.11, 4.47, 15.35], [1.11, 7.4, 15.35], [2.57, 1.98, 15.71], [5.38, 5.93, 16.29], [2.87, 0.0, 16.39], [2.87, 3.95, 16.39], [0.36, 1.98, 16.49], [3.17, 5.93, 17.07], [4.63, 3.44, 17.44], [4.63, 0.51, 17.44], [1.76, 3.44, 18.08], [1.76, 0.51, 18.08], [0.3, 5.93, 18.44], [3.23, 1.98, 19.02], [0.0, 0.0, 19.12], [0.0, 3.95, 19.12], [2.51, 5.93, 19.22], [5.44, 1.98, 19.8], [3.98, 4.47, 20.16], [3.98, 7.4, 20.16], [1.15, 4.5, 20.78], [1.12, 7.39, 20.8], [2.54, 1.98, 21.16], [5.38, 5.93, 21.72], [2.87, 7.91, 21.84], [2.88, 3.94, 21.81], [0.35, 1.94, 21.92], [3.2, 5.93, 22.45], [4.77, 3.59, 22.69], [4.69, 0.42, 22.79], [1.83, 3.5, 23.64], [1.72, 0.53, 23.53], [0.33, 5.95, 23.88], [3.03, 1.91, 24.67], [5.61, 0.02, 24.53], [5.62, 3.97, 24.43], [2.6, 5.8, 24.54], [5.21, 2.01, 25.01], [3.95, 4.33, 25.56], [3.88, 7.36, 25.46], [2.76, 3.41, 42.85], [0.2, 3.41, 42.85], [1.48, 1.43, 42.9], [0.07, 1.43, 40.94], [2.9, 1.43, 40.94], [4.36, 3.41, 40.99], [2.92, 3.41, 38.96], [0.05, 3.41, 38.96], [1.49, 5.38, 38.94], [0.05, 5.38, 36.97], [2.92, 1.43, 36.97], [4.36, 3.41, 36.97], [2.92, 3.41, 34.97], [0.05, 3.41, 34.97], [1.49, 1.43, 34.97], [0.05, 1.43, 32.96], [2.92, 5.38, 32.96], [4.36, 3.41, 32.96], [2.93, 3.41, 30.98], [0.05, 3.4, 30.96], [1.49, 1.43, 30.98], [0.18, 1.3, 28.94], [3.02, 1.49, 29.04], [4.39, 3.44, 28.98], [2.86, 3.81, 27.08], [5.34, 2.68, 26.82], [1.77, 1.68, 27.02], [2.76, 7.36, 42.85], [0.2, 7.36, 42.85], [1.48, 5.38, 42.9], [0.07, 5.38, 40.94], [2.9, 5.38, 40.94], [4.36, 7.36, 40.99], [2.92, 7.36, 38.96], [0.05, 7.36, 38.96], [1.49, 1.43, 38.94], [0.05, 1.43, 36.97], [2.92, 5.38, 36.97], [4.36, 7.36, 36.97], [2.92, 7.36, 34.97], [0.05, 7.36, 34.97], [1.49, 5.38, 34.97], [0.05, 5.38, 32.96], [2.92, 1.43, 32.96], [4.36, 7.36, 32.96], [2.92, 7.37, 30.98], [0.03, 7.36, 30.98], [1.48, 5.38, 30.99], [0.06, 5.41, 29.0], [2.87, 5.46, 29.06], [4.33, 7.34, 28.99], [2.86, 7.57, 27.06], [4.69, 5.94, 26.6], [1.28, 5.57, 26.95]], "relaxed_positions_A": [[2.09, 3.77, 7.5], [2.09, 0.19, 7.5], [0.33, 5.93, 7.76], [3.09, 1.98, 8.23], [0.23, 7.87, 8.28], [0.22, 4.0, 8.27], [2.61, 5.93, 8.28], [5.37, 1.98, 8.55], [4.08, 4.5, 9.34], [4.08, 7.36, 9.34], [1.09, 4.39, 10.03], [1.09, 7.46, 10.03], [2.53, 1.98, 10.3], [5.37, 5.93, 10.81], [2.91, 7.89, 10.97], [2.91, 3.97, 10.97], [0.37, 1.98, 11.08], [3.21, 5.93, 11.68], [4.62, 3.38, 12.01], [4.62, 0.58, 12.01], [1.76, 3.44, 12.63], [1.76, 0.51, 12.63], [0.3, 5.93, 12.99], [3.23, 1.98, 13.57], [0.0, 0.0, 13.67], [0.0, 3.95, 13.67], [2.51, 5.93, 13.77], [5.44, 1.98, 14.35], [3.98, 4.47, 14.71], [3.98, 7.4, 14.71], [1.11, 4.47, 15.35], [1.11, 7.4, 15.35], [2.57, 1.98, 15.71], [5.38, 5.93, 16.29], [2.87, 0.0, 16.39], [2.87, 3.95, 16.39], [0.36, 1.98, 16.49], [3.17, 5.93, 17.07], [4.63, 3.44, 17.44], [4.63, 0.51, 17.44], [1.76, 3.44, 18.08], [1.76, 0.51, 18.08], [0.3, 5.93, 18.44], [3.23, 1.98, 19.02], [0.0, 0.0, 19.12], [0.0, 3.95, 19.12], [2.51, 5.93, 19.22], [5.44, 1.98, 19.8], [3.98, 4.47, 20.16], [3.98, 7.4, 20.16], [1.14, 4.47, 20.78], [1.12, 7.42, 20.79], [2.57, 1.97, 21.2], [5.38, 5.94, 21.74], [2.86, 7.91, 21.85], [2.87, 3.94, 21.82], [0.35, 1.95, 21.95], [3.15, 5.92, 22.42], [4.74, 3.62, 22.73], [4.67, 0.4, 22.82], [1.8, 3.5, 23.63], [1.72, 0.48, 23.56], [0.3, 5.95, 23.93], [3.05, 1.9, 24.7], [5.62, 0.02, 24.56], [5.62, 3.98, 24.46], [2.6, 5.82, 24.56], [5.27, 2.01, 25.01], [3.96, 4.3, 25.61], [3.89, 7.38, 25.52], [2.76, 3.41, 42.95], [0.2, 3.41, 42.95], [1.48, 1.43, 43.0], [0.06, 1.43, 41.04], [2.89, 1.43, 41.04], [4.35, 3.41, 41.09], [2.92, 3.41, 39.06], [0.05, 3.41, 39.06], [1.48, 5.38, 39.04], [0.05, 5.38, 37.07], [2.92, 1.43, 37.07], [4.35, 3.41, 37.07], [2.92, 3.41, 35.07], [0.05, 3.41, 35.07], [1.48, 1.43, 35.07], [0.05, 1.43, 33.06], [2.92, 5.38, 33.06], [4.35, 3.41, 33.06], [2.93, 3.41, 31.05], [0.05, 3.39, 31.03], [1.49, 1.43, 31.05], [0.18, 1.29, 28.99], [3.02, 1.49, 29.1], [4.39, 3.45, 29.03], [2.86, 3.8, 27.12], [5.36, 2.73, 26.86], [1.75, 1.67, 27.07], [2.76, 7.36, 42.95], [0.2, 7.36, 42.95], [1.48, 5.38, 43.0], [0.06, 5.38, 41.04], [2.89, 5.38, 41.04], [4.35, 7.36, 41.09], [2.92, 7.36, 39.06], [0.05, 7.36, 39.06], [1.48, 1.43, 39.04], [0.05, 1.43, 37.07], [2.92, 5.38, 37.07], [4.35, 7.36, 37.07], [2.92, 7.36, 35.07], [0.05, 7.36, 35.07], [1.48, 5.38, 35.07], [0.05, 5.38, 33.06], [2.92, 1.43, 33.06], [4.35, 7.36, 33.06], [2.92, 7.37, 31.06], [0.02, 7.36, 31.06], [1.48, 5.38, 31.07], [0.06, 5.4, 29.07], [2.87, 5.45, 29.13], [4.32, 7.34, 29.05], [2.86, 7.56, 27.12], [4.7, 5.93, 26.65], [1.29, 5.56, 27.0]], "largest_force_eV_per_A": 0.028}, "notes_on_the_results": {"warnings": ["The joined cell has rearranged, moving an atom of Li in Li₂S by 1.8 Å, and another search could end elsewhere.", "The method joins the film to the table's slab again only where under 0.5 J/m² of work is left, so this joined cell is the search's own, and may not be the lowest. A lower one would have a higher work, and could have another line-up and dipole.", "The comparison with measurements had each search's own bare slabs and joined cell, so it doesn't test a work that is found this way."]}, "run_times": ["structure search with the learned potential PET-MAD and D3 (124 atoms): 205 s on 16 vCPUs (Intel Xeon).", "r²SCAN+rVV10 potentials and edges of a bulk crystal in our DFT code (20 atoms): 10 s on 16 vCPUs (AMD EPYC).", "HSE06 band edges of a bulk crystal in our DFT code (20 atoms): 62 s on 60 vCPUs (AMD EPYC).", "r²SCAN+rVV10 potentials and edges of a bulk crystal in our DFT code (3 atoms): 6 s on 16 vCPUs (AMD EPYC).", "HSE06 band edges of a bulk crystal in our DFT code (3 atoms): 5 s on 16 vCPUs (AMD EPYC).", "r²SCAN+rVV10 relaxation of a slab in our DFT code, 2 runs (70 to 124 atoms): 274 to 554 s each on 16 vCPUs (Intel Xeon).", "r²SCAN+rVV10 single point of a slab in our DFT code, 2 runs (70 to 124 atoms): 151 to 391 s each on 16 vCPUs (Intel Xeon).", "r²SCAN+rVV10 relaxation of a slab in our DFT code (54 atoms): 26 s on 16 vCPUs (Intel Xeon).", "r²SCAN+rVV10 single point of a slab in our DFT code (54 atoms): 22 s on 16 vCPUs (Intel Xeon).", "r²SCAN+rVV10 single point of the table's slab in our DFT code (70 atoms): 303 s on 16 vCPUs (AMD EPYC).", "HSE06 band edges of GdScO₃, at listed points and over the zone, in our DFT code (20 atoms): 14 s on 16 vCPUs (AMD EPYC).", "HSE06 band edges of Li₂S, at listed points and over the zone, in our DFT code (3 atoms): 9 s on 16 vCPUs (AMD EPYC)."]}